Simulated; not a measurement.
{"formula": "RaSrTa2O7", "space_group": "Immm", "property": "band gap", "method": {"name": "HSE06, without phonons or spin–orbit coupling, but for the values that name the coupling", "program": "dft", "known_error": "In our tests on 25 oxides of early transition metals to which it gave 2 to 4 eV, HSE06 missed the measured gap, mostly an edge of absorption, by 0.4 eV on average, and was usually too wide."}, "notes": ["The change that spin–orbit coupling makes to the gap is from HSE06 made self-consistent with it.", "Coordinates of k are in the reciprocal axes of the conventional cell.", "The remaining notes are on the crystal's structure and ground state.", "Nearly all the compounds of Ra from which the hull is built are copies of like elements' compounds, so a missing competing phase is likelier than usual."], "structure": {"cell": {"a": 3.999, "b": 7.877, "c": 20.701}, "sites": [["Ra", "4i", 0, 0, 0.2364], ["Sr", "2a", 0, 0, 0], ["Sr", "2d", 0.5, 0, 0.5], ["Ta", "8l", 0, 0.2513, 0.3995], ["O", "4h", 0, 0.2159, 0.5], ["O", "4i", 0, 0, 0.3924], ["O", "4j", 0.5, 0, 0.0791], ["O", "8l", 0, 0.2464, 0.0905], ["O", "8l", 0, 0.2913, 0.3108]], "relaxed_in": "r²SCAN", "starting_structure": "a guess, made by putting other elements into another crystal's structure, with its cell estimated from like compounds, by learned potentials and a fit to DFT's volumes"}, "values": {"band_gap_eV": 3.74, "gap_type": "indirect", "valence_top_at": "zone-boundary point k = (0.5, 0, 0.5)", "conduction_bottom_at": "zone-boundary point k = (0, 0, 1)", "least_direct_gap_eV": 4.18, "least_direct_gap_at": "zone-boundary point k = (0, 0, 1)", "band_gap_with_spin_orbit_eV": 3.72, "least_direct_gap_with_spin_orbit_eV": 4.16}, "ground_state": {"method": "r²SCAN", "program": "dft", "energy_above_hull_meV_per_atom": 0, "band_gap_eV": 2.74, "band_gap_with_spin_orbit_eV": 2.72, "magnetic_order": "none"}, "run_times": {"this_property": ["HSE06 single point with band energies, 2 runs (22 atoms, bands at 3 k-points): 19 s (15 k-points) and 35 s (36 k-points) on 32 vCPUs (Intel Xeon).", "HSE06+SOC single point with band energies (22 atoms, 15 k-points, bands at 3 k-points): 11 min on 32 vCPUs (Intel Xeon).", "Together these used 6.2 vCPU-hours."]}}